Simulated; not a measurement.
{"film": "amorphous In–Ga–Zn oxide (In:Ga:Zn = 2:1:1)", "defect": "an oxygen vacancy", "series": "Oxygen vacancies in amorphous In–Ga–Zn oxide (In:Ga:Zn = 2:1:1), from site to site", "method": "Plane-wave PAW DFT in our DFT code, at the one k-point (¼, ¼, ¼) and at the film's own fixed lattice. r²SCAN found the structures, with the middle of a smooth cutoff at 330 eV in the searches and then at 540 eV. HSE06, DD-PBE0 and HISS are single points at those structures, at 510 eV. DD-PBE0 has 1/ε∞ = 0.267 of exact exchange, by the film's calculated ε∞, and HISS is a double range-separated hybrid. An even number of electrons was relaxed without spin, and then tested for a lower magnetic state in r²SCAN, but in the hybrids only at saddles with a narrow gap. \"HSE06, relaxed\" is no single point, but has each structure converged again in HSE06. At each charge DFT relaxed starting structures about the site, and for a full shell that stayed there a learned potential proposed more. The lowest form at the site was taken, which needn't be the lowest in the cell. Where hops were searched, it then settled, step by step, into any lower minimum that it reaches with its electrons kept, either over less than 0.2 eV or, if that minimum is no hop away, by a way no higher than its lowest hop. Values are for the settled form unless they say otherwise. A vacancy lies at that O site of the perfect film which is left over when all O are matched to those by the least movement, so it can move while trapped electrons stay on some of the same metals. An ionised one often settles at another site, and its main level then includes that move. Annealing, which wasn't done, would let an ionised one find lower sites and the glass close up further about it, and so raise its levels. A hop moves an O or H by over 1.5 Å to another site, or changes what an H is bonded to. It keeps any trapped electrons at every minimum and saddle on its way, and in r²SCAN has a barrier back of at least 0.15 eV. Its barrier is r²SCAN's highest saddle over the start, with no zero-point energy or correction for images. Where it has several, those within 0.1 eV of that one were tested too, and some lower ones, as where its prefactor is large. Its rate adds the waiting time over any of them that lengthens the wait by a quarter or more in some method. An untested one may still be the slowest. A rate is along that one way, and counts no time in any minimum but the start. A hop's end may fall further. A single hop may be undone, so these aren't the activation energies of diffusion. Climbing-image nudged elastic bands (NEBs) ran towards the likeliest neighbouring minima. A saddle was sought at each hump, and any that converged was relaxed down both sides, until saddles, or NEBs with no hump, joined the two ends, or a few rounds had run. The lowest hops found are given, with each sort of end in turn. Rates are from harmonic transition-state theory with quantum modes and no thermal expansion, times Skodje and Truhlar's tunnelling factor for a parabolic barrier. A prefactor is one saddle's rate divided by exp(−barrier/kT), so it includes the zero-point energy, which the barrier leaves out. Every method's rate has r²SCAN's prefactor, in which any other mode within 15 cm⁻¹ of zero counts as 15. The modes are the whole cell's, at the lower cutoff. Structures and charges are r²SCAN's. In, Ga and Zn count as bonded to O within 2.65, 2.35 and 2.5 Å, and to H within 2.45, 2.2 and 2.25. A bond to O is broken or made if it passes that by 0.15 Å on both sides. Coordinates are in Å from the O, the vacant site, the H or the middle of two H.", "film's_making": "The film is modelled by 8 cubic, periodic and stoichiometric cells of 171 atoms, with no surface and no hydrogen of their own. A learned potential cooled each from a melt, at 10 K/ps from 1,900 to 700 K, at no pressure. r²SCAN relaxed the cells to zero pressure, though a cube keeps a shear stress of about 1 GPa, and aged them: it put a vacancy (neutral, and +2) or a proton at each O, or a hydride beside each metal atom, relaxed, undid that and relaxed again, and kept any form that was over 0.04 eV lower with no O–O or metal–metal bond. A wider search can still find lower ones. A sputtered or ALD film isn't made so, and its structure may differ.", "known_errors": "At 34 sites r²SCAN's search was repeated with twice the effort and another seed. Of their 50 lowest barriers, 37 stayed within 0.05 eV. The rest moved by a median of 24%, and three several-fold, mostly as the defect began in another form. At the full cutoff and with opposite finite differences, 12 hops' r²SCAN prefactors moved by 0.08 of a decade (root mean square; 20%), but the harmonic approximation itself wasn't tested. Converged again in cells eight times as large, in r²SCAN at the lower cutoff, 61 barriers moved by 0.10 eV (root mean square; 12% of their mean), and most where the defect rearranges the film widely. Nine more had saddles whose filled level lay over r²SCAN's conduction edge or within 0.3 eV of it, and at least four of those ionised. Even with their electrons kept at the defect, the nine fell by 25% on average (17% in HSE06 at those structures), and two by over 75%. At the same structures, 31 r²SCAN barriers differed in VASP by 0.05 eV (root mean square; 6%). Against the RPA at the same structures, 36 barriers of defects with H were on average 12% lower in r²SCAN, and 7 to 8% in HSE06 and DD-PBE0, while HISS's scattered by 12%. For 24 of bare vacancies, the root mean square difference was 5% in HSE06 and DD-PBE0, 10% in r²SCAN and 14% in HISS. ", "lab_check": "We found no measured barrier or rate that is known to be this defect's, so these values are unchecked. Models of films' anneals and transistors' drift that were built on like calculations have missed their tests against measurements.", "cell": {"atoms": "In36 Ga18 Zn18 O99", "side_Å": 13.0, "film's_density_g/cm³": 6.1}, "site": "cell 4, site 132 (In2Zn2), an O that was chosen at random, apart from its cell's others, but its defect then led to a lower form of the cell, in which it needn't be a typical one", "charges": [{"charge": "+2", "start": {"vacant_O_site_in_the_perfect_film,_which_isn't_the_chosen_one": {"its_metals_(and_how_many_O_each_has)": "Zn at 1.94 Å (4 O), In at 2.03 Å (5 O), In at 2.17 Å (6 O)", "Bader_charge_e": -1.26, "electron's_potential_energy_over_the_mean_at_O_eV": 0.54}}, "search": "18 relaxations at neighbouring places, 46 NEBs and 42 saddles", "hops": [{"hop": "the vacancy moves", "saddles_on_the_way": 1, "film's_change": {"furthest_move": "O by 1.70 Å", "move_over_0.5_Å": "4 O, 2 Zn and 1 In", "bonds_broken": "1 In–O, 2 Ga–O and 2 Zn–O", "bonds_made": "2 In–O, 1 Ga–O and 2 Zn–O"}, "saddle": {"its_unstable_mode_moves_most": "O", "moving_O's_metals": "Zn at 1.87 Å (3 O), In at 2.05 Å (5 O), In at 2.57 Å (6 O)", "atoms_within_3.5_Å_of_the_moving_O_xyz": "O 0.00 0.00 0.00; Zn 0.76 -0.61 1.59; In -1.85 0.77 0.42; In 1.70 -1.55 -1.13; O 2.47 -0.98 0.71; O 0.19 -1.31 -2.54; O -2.75 -1.03 -0.51; O 0.41 -2.95 0.50; O -0.82 2.45 1.64; In -1.59 -2.75 -0.06; Zn 3.08 0.76 1.20; O 0.15 -0.50 3.37; O -2.30 0.13 2.51; In 0.78 3.37 0.30", "imaginary_wavenumber_cm⁻¹": 69}, "end": {"metals_about_the_emptied_site": "In2Zn"}, "end_over_the_start_eV": {"r²SCAN": -0.35, "HSE06": -0.28, "DD-PBE0": -0.27, "HISS": -0.22}, "barrier_eV": {"r²SCAN": 0.5, "HSE06": 0.57, "DD-PBE0": 0.58, "HISS": 0.66, "HSE06, relaxed": 0.56}, "barrier's_range_across_methods": {"eV": 0.16, "percent_of_their_mean": 27}, "zero-point_change_eV": -0.04, "rates": {"100 °C": {"prefactor_THz": 36.0, "log10_of_the_rate_per_second": {"r²SCAN": 6.8, "HSE06": 5.9, "DD-PBE0": 5.7, "HISS": 4.7, "HSE06, relaxed": 6.0}, "range_in_decades": 2.1}, "250 °C": {"prefactor_THz": 33.0, "log10_of_the_rate_per_second": {"r²SCAN": 8.7, "HSE06": 8.0, "DD-PBE0": 7.9, "HISS": 7.2, "HSE06, relaxed": 8.1}, "range_in_decades": 1.5}, "400 °C": {"prefactor_THz": 31.0, "log10_of_the_rate_per_second": {"r²SCAN": 9.7, "HSE06": 9.3, "DD-PBE0": 9.1, "HISS": 8.6, "HSE06, relaxed": 9.3}, "range_in_decades": 1.2}}, "notes": ["At the end, relaxing in HSE06 led to another structure, with a move of 0.7 Å, so that has no value."]}, {"hop": "the vacancy moves", "saddles_on_the_way": 1, "film's_change": {"furthest_move": "O by 2.17 Å", "move_over_0.5_Å": "5 O, 1 In and 1 Zn", "bonds_broken": "3 In–O and 2 Zn–O", "bonds_made": "3 In–O and 2 Zn–O"}, "saddle": {"its_unstable_mode_moves_most": "O", "moving_O's_metals": "In at 2.02 Å (4 O), In at 2.16 Å (5 O), Zn at 2.27 Å (5 O), Zn at 2.37 Å (4 O)", "atoms_within_3.5_Å_of_the_moving_O_xyz": "O 0.00 0.00 0.00; In -1.81 0.49 0.75; In 0.75 -1.26 -1.58; Zn 1.82 0.23 1.33; Zn 0.58 -1.98 1.16; O 2.08 -1.40 0.09; O 0.45 -0.84 2.66; O -1.14 -1.10 -2.50; O -1.01 1.85 2.19; In 1.10 2.11 -2.21; O 1.98 0.04 -2.70; O 1.91 2.14 1.83; O -3.04 1.61 -0.35", "imaginary_wavenumber_cm⁻¹": 110}, "end": {"metals_about_the_emptied_site": "In3Zn"}, "end_over_the_start_eV": {"r²SCAN": 0.8, "HSE06": 0.68, "DD-PBE0": 0.67, "HISS": 0.58, "HSE06, relaxed": 0.68}, "barrier_eV": {"r²SCAN": 1.04, "HSE06": 0.98, "DD-PBE0": 0.98, "HISS": 1.0, "HSE06, relaxed": 0.97}, "barrier's_range_across_methods": {"eV": 0.06, "percent_of_their_mean": 6}, "zero-point_change_eV": 0.0, "rates": {"100 °C": {"prefactor_THz": 1.3, "log10_of_the_rate_per_second": {"r²SCAN": -1.9, "HSE06": -1.1, "DD-PBE0": -1.1, "HISS": -1.4, "HSE06, relaxed": -1.0}, "range_in_decades": 0.9}, "250 °C": {"prefactor_THz": 1.3, "log10_of_the_rate_per_second": {"r²SCAN": 2.1, "HSE06": 2.7, "DD-PBE0": 2.7, "HISS": 2.5, "HSE06, relaxed": 2.7}, "range_in_decades": 0.6}, "400 °C": {"prefactor_THz": 1.3, "log10_of_the_rate_per_second": {"r²SCAN": 4.4, "HSE06": 4.8, "DD-PBE0": 4.8, "HISS": 4.6, "HSE06, relaxed": 4.8}, "range_in_decades": 0.5}}}, {"hop": "the vacancy moves", "saddles_on_the_way": 4, "at_the_highest": "a rearrangement on the way", "film's_change": {"furthest_move": "O by 1.69 Å", "move_over_0.5_Å": "10 O and 1 Zn", "bonds_broken": "6 In–O, 3 Ga–O and 2 Zn–O", "bonds_made": "5 In–O and 3 Zn–O"}, "saddle": {"its_unstable_mode_moves_most": "O", "moving_O's_metals": "Ga at 1.87 Å (4 O), Zn at 2.02 Å (4 O), In at 2.23 Å (5 O)", "atoms_within_3.5_Å_of_the_moving_O_xyz": "O 0.00 0.00 0.00; Ga -0.14 -1.09 1.50; Zn -0.51 1.84 0.66; In 0.49 0.91 -1.98; O 0.87 -1.12 -2.24; O -2.27 1.47 0.00; O 1.02 -0.07 2.53; O 0.41 2.72 -0.83; Ga -0.26 -2.46 -1.56; In -2.80 -0.36 -0.79; O -1.82 -2.23 -0.54; In 2.65 0.37 1.49; O -1.73 -0.92 2.43; O 0.20 -2.91 1.30; O 3.30 -0.94 0.13; O -1.05 2.15 2.46", "imaginary_wavenumber_cm⁻¹": 89}, "end": {"metals_about_the_emptied_site": "InGa2"}, "end_over_the_start_eV": {"r²SCAN": 1.04, "HSE06": 1.03, "DD-PBE0": 1.02, "HISS": 0.91, "HSE06, relaxed": 1.0}, "barrier_eV": {"r²SCAN": 1.23, "HSE06": 1.14, "DD-PBE0": 1.12, "HISS": 0.94, "HSE06, relaxed": 1.12}, "barrier's_range_across_methods": {"eV": 0.3, "percent_of_their_mean": 27}, "zero-point_change_eV": 0.04, "rates": {"100 °C": {"prefactor_THz": 16.0, "log10_of_the_rate_per_second": {"r²SCAN": -3.4, "HSE06": -2.2, "DD-PBE0": -1.9, "HISS": 0.6, "HSE06, relaxed": -2.0}, "range_in_decades": 4.0}, "250 °C": {"prefactor_THz": 21.0, "log10_of_the_rate_per_second": {"r²SCAN": 1.5, "HSE06": 2.3, "DD-PBE0": 2.6, "HISS": 4.3, "HSE06, relaxed": 2.5}, "range_in_decades": 2.8}, "400 °C": {"prefactor_THz": 24.0, "log10_of_the_rate_per_second": {"r²SCAN": 4.2, "HSE06": 4.8, "DD-PBE0": 5.0, "HISS": 6.4, "HSE06, relaxed": 5.0}, "range_in_decades": 2.2}}, "notes": ["In HISS there is little or no barrier back, so the end wouldn't last."]}]}, {"charge": "0", "start": {"vacant_O_site_in_the_perfect_film": {"its_metals_(and_how_many_O_each_has)": "Zn at 1.89 Å (4 O), Zn at 1.96 Å (4 O), In at 2.09 Å (4 O), In at 2.14 Å (5 O)", "Bader_charge_e": -1.27, "electron's_potential_energy_over_the_mean_at_O_eV": -0.56}, "trapped_electrons": {"of_the_highest_filled_level": "In with 3 O has 19% (and gains 0.69 e), In with 4 O has 13% (and gains 0.43 e)", "closest_of_those_metals": "In–In at 2.81 Å, against 3.88 in the perfect film"}}, "search": "13 relaxations at neighbouring places, 21 NEBs and 16 saddles", "ionising": "It can give electrons to the conduction band. In r²SCAN the lowest such way found has its top 0.55 eV over the start. That is only an upper bound, and has no rate, since the band lies well over its true edge at this k-point. That way is lower than any hop that was found at this charge, so in r²SCAN it would probably ionise first.", "hops": [{"hop": "the vacancy moves", "saddles_on_the_way": 5, "film's_change": {"furthest_move": "O by 3.07 Å", "move_over_0.5_Å": "7 O, 3 Zn, 2 In and 1 Ga", "bonds_broken": "3 In–O, 4 Ga–O and 2 Zn–O", "bonds_made": "5 In–O, 1 Ga–O and 4 Zn–O"}, "saddle": {"its_unstable_mode_moves_most": "O", "moving_O's_metals": "In at 2.04 Å (4 O), In at 2.08 Å (4 O), Ga at 2.33 Å (4 O)", "atoms_within_3.5_Å_of_the_moving_O_xyz": "O 0.00 0.00 0.00; In -1.47 0.66 -1.25; In 0.80 -0.15 1.91; Ga 1.04 -2.09 0.02; O -1.74 -1.35 -1.83; Zn -0.19 2.81 1.00; O -0.09 1.84 -2.43; O 1.15 1.91 2.09; O -1.11 -0.15 2.87; O 1.67 -1.99 -1.75; O -2.76 -1.31 0.72; Zn -2.25 1.17 1.96; O -0.38 -3.37 -0.23", "imaginary_wavenumber_cm⁻¹": 166}, "end": {"trapped_electrons": {"of_the_highest_filled_level": "Ga with 3 O has 10% (and gains 0.63 e), In with 4 O has 10% (and gains 0.58 e)", "closest_of_those_metals": "Ga–In at 2.68 Å, against 3.53 in the perfect film"}, "metals_about_the_emptied_site": "InGa2"}, "end_over_the_start_eV": {"r²SCAN": -0.54, "HSE06": -0.61, "DD-PBE0": -0.64, "HISS": -0.83}, "barrier_eV": {"r²SCAN": 1.79, "HSE06": 1.96, "DD-PBE0": 2.0, "HISS": 2.2, "HSE06, relaxed": 1.89}, "barrier's_range_across_methods": {"eV": 0.42, "percent_of_their_mean": 21}, "zero-point_change_eV": -0.04, "rates": {"100 °C": {"prefactor_THz": 82.0, "log10_of_the_rate_per_second": {"r²SCAN": -10.2, "HSE06": -12.5, "DD-PBE0": -13.2, "HISS": -15.9, "HSE06, relaxed": -11.6}, "range_in_decades": 5.7}, "250 °C": {"prefactor_THz": 74.0, "log10_of_the_rate_per_second": {"r²SCAN": -3.3, "HSE06": -5.0, "DD-PBE0": -5.4, "HISS": -7.4, "HSE06, relaxed": -4.3}, "range_in_decades": 4.0}, "400 °C": {"prefactor_THz": 70.0, "log10_of_the_rate_per_second": {"r²SCAN": 0.5, "HSE06": -0.8, "DD-PBE0": -1.2, "HISS": -2.7, "HSE06, relaxed": -0.3}, "range_in_decades": 3.1}}, "notes": ["At the end, relaxing in HSE06 led to another structure, with a move of 0.8 Å, so that has no value."]}]}], "note_on_the_runs": "A run of rough relaxations has up to four, with the time of all and the steps of the longest.", "run_times": ["rough r²SCAN relaxations of a search, in our DFT code, 28 runs (170 atoms): 63 to 592 s each on 8 vCPUs (AMD EPYC, Intel Xeon).", "rough r²SCAN bands, with their saddles and descents, in our DFT code, 176 runs (170 atoms): 116 to 2,354 s each on 8 vCPUs (AMD EPYC, Intel Xeon).", "r²SCAN saddle search and single point, in our DFT code, 5 runs (170 atoms): 294 to 471 s each on 8 vCPUs (AMD EPYC).", "single points in HSE06, DD-PBE0, HISS, with the search for lower states, in our DFT code, 8 runs (170 atoms): 37 to 95 s each on one H200.", "HSE06 saddle search and single point, in our DFT code, 4 runs (170 atoms): 31 to 42 s each on one H200.", "r²SCAN relaxation and single point, in our DFT code, 4 runs (170 atoms): 233 to 333 s each on 8 vCPUs (AMD EPYC, Intel Xeon).", "HSE06 relaxation and single point, in our DFT code, 4 runs (170 atoms): 22 to 34 s each on one H200.", "the whole cell's rough r²SCAN force constants, by finite differences, in our DFT code, 6 runs (170 atoms): 163 to 211 s each on one H200."]}